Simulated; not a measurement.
{"subject": "a clean grain boundary", "material": "Ge (diamond)", "boundary": "Σ13 (431)[-111] symmetric tilt boundary", "method": "Plane-wave PAW DFT in our DFT code, at 0 K, without vibrations or spin–orbit coupling. The cell is a periodic bicrystal of 112 atoms, with two equivalent boundaries about 16 Å apart. r²SCAN relaxed its atoms (to 0.01 eV/Å, from a shaken start in place of the program's test for saddles) and its third vector, with the other two held at r²SCAN's bulk lattice. The boundary's energy is the bicrystal's excess over the perfect crystal, on the same k-points in the plane. The work of separation is the energy to part one boundary into two faces in the same repeat, so it has no plastic work and no larger reconstruction. The faces are as the cut leaves them, and may keep part of the boundary. r²SCAN relaxed the faces on a coarser mesh, and their energy is on the bicrystal's. The values in HSE06 and PBEsol are single points on r²SCAN's structures, scaled evenly to each method's own bulk volume. The bicrystal's mesh has 6 k-points (4 in HSE06), a Gaussian smearing of 0.01 eV is extrapolated to none, and the smooth cutoff's middle is 450 eV in r²SCAN, 300 eV in HSE06 and 450 eV in PBEsol. The search for lower electronic states was on for these energies.", "search": "Potentials only proposed the structures. 617 trials, many with annealing, varied the grains' slide and the boundary's number of atoms, in repeats of up to 2 coincidence cells. Most ran on Tersoff's and Kumagai's potentials for silicon, scaled to this lattice, and the learned potential PET-MAD ranked the best. The first two searches, which were independent, ended on the same energy. r²SCAN relaxed 2 candidates, and this is the lowest that ended soundly, or the simplest within 0.003 J/m² plus 0.7% of it. The cut is the weakest that the potential found among 84 flat and wavy ones, with the two weakest compared in r²SCAN.", "lab_check": "Our energies of semiconductors' boundaries have no lab check, as we found no usable measurement in Si or Ge.", "our_tests": "These are of samples from all our crystals. Of 62 boundaries searched again, about three times as long and from other seeds, 4 fell by 3 to 5% in energy and no other by over 1%. In 30, grains 1.7 times as thick changed the energy by 1.3% on average (at most 6.5%), and the excess volume by 0.03 Å (10% of its mean). Relaxing 13 again, with no symmetry and the program's own tolerances and test for saddles, left 12 within 0.5%, while one grain of the other transformed. On six, VASP's r²SCAN was within 3% of our DFT code's in the work of separation, and in the energy within 4%, or 0.003 J/m² for a twin of 0.02.", "doubts": ["Its work of separation is an upper bound, as a larger repeat or a further search may find a weaker cut."], "geometry": {"relation": "The upper grain is the lower one turned by 180° about the boundary's normal.", "disorientation_deg": 27.8, "lower_grain's_directions": {"x": "[-111]", "y": "[2-57]"}, "r²SCAN_lattice_constants_A": [5.677, 5.677, 5.677], "in_series": ["symmetric tilt about [-111], at 27.8° (the tilt angle, which is 0° on (110))"]}, "boundary_energy_J_m2": {"r²SCAN": 0.51, "HSE06": 0.507, "PBEsol": 0.431}, "work_of_separation_J_m2": {"r²SCAN": 1.83, "HSE06": 1.79, "PBEsol": 1.68}, "agreement": "The methods agree on the sign of the boundary's energy, and span 15% of r²SCAN's value. The methods agree on the sign of the work of separation, and span 8% of r²SCAN's value.", "r²SCAN_plain_faces": {"about": "r²SCAN relaxed the perfect crystal's slab, 14 Å thick or more and in its smallest repeat, at the flat cut on this plane that the potential found weakest. Where the grains' planes differ, it's the mean of their two slabs. The work to those faces is the work of that cleaving less the boundary's energy.", "work_of_cleaving_the_perfect_crystal_J_m2": 2.37, "work_of_separation_to_those_faces_J_m2": 1.86}, "r²SCAN_form": {"about": "A bond joins atoms within 3.07 Å. An atom is disturbed if its nearest shells, of twelve or more atoms, lie, as a root mean square, over a tenth of the shortest bond from their places in either grain. A hole's radius is the distance from its middle to the nearest nucleus. Counts are for one boundary.", "excess_volume_A3_per_A2": 0.07, "repeat_in_coincidence_cells": 1, "repeat's_area_A2": 82.2, "the_boundary's_plane_is": "no mirror or glide plane", "disturbed_atoms_per_nm2": 31.6, "net_bonds_missing_per_nm2": 0.0, "bonds_cut_in_separation_per_nm2": 12.2, "shortest_distances_A": {"bicrystal": {"Ge–Ge": 2.39}, "bulk": {"Ge–Ge": 2.46}}, "roomiest_hole's_radius_A": {"bicrystal": 2.8, "bulk": 2.46}}, "r²SCAN_sites": {"about": "The 12 most disturbed of the boundary's unlike sites, and then the bulk's.", "columns": ["element", "height_over_the_boundary_A", "in_each_repeat", "bonds", "shortest_bond_A", "mean_bond_A", "voronoi_volume_A3", "bader_charge_e"], "rows": [["Ge", 0.27, 1, 4, 2.41, 2.46, 23.4, -0.01], ["Ge", 0.58, 1, 4, 2.41, 2.43, 22.7, -0.05], ["Ge", -0.68, 1, 4, 2.4, 2.42, 21.5, -0.05], ["Ge", -0.49, 1, 4, 2.41, 2.45, 23.1, -0.01], ["Ge", -0.72, 1, 4, 2.43, 2.51, 25.8, 0.03], ["Ge", 0.62, 1, 4, 2.43, 2.49, 24.0, 0.01], ["Ge", -1.8, 1, 4, 2.41, 2.43, 23.5, -0.05], ["Ge", 1.09, 1, 4, 2.4, 2.41, 21.0, -0.05], ["Ge", -0.88, 1, 4, 2.44, 2.47, 23.6, 0.0], ["Ge", -1.69, 1, 4, 2.41, 2.43, 23.0, 0.0], ["Ge", -1.95, 1, 4, 2.44, 2.49, 25.1, 0.0], ["Ge", 1.41, 1, 4, 2.43, 2.44, 22.9, -0.01], ["Ge", "bulk", null, 4, 2.46, 2.46, 22.9, 0.0]]}, "band_edges_eV": {"about": "The bicrystal's levels are of its sampled k-points alone, which can miss their extremes by tenths of an eV, and a level within about 0.05 eV of an edge can't be told from it. The grains' edges are the perfect crystal's, aligned by the potentials at the atoms in their middles, and where the grains differ, the edge nearer to midgap is taken, and their offset alone narrows the cell's gap. A level beyond its edge, or a gap wider than the crystal's, comes from that sampling or the thin grains, and means only that no level was found in the gap there.", "r²SCAN": {"gap": 0.52, "the_perfect_crystal's_gap": 0.35, "highest_filled_level_over_the_valence_edge": -0.07, "lowest_empty_level_over_the_conduction_edge": 0.1}, "HSE06": {"gap": 0.84, "the_perfect_crystal's_gap": 0.72, "highest_filled_level_over_the_valence_edge": -0.06, "lowest_empty_level_over_the_conduction_edge": 0.07}}, "r²SCAN_other_forms": [{"repeat_in_coincidence_cells": 2, "boundary_energy_J_m2": 0.567, "excess_volume_A3_per_A2": 0.08}], "r²SCAN_structure": {"about": "The relaxed bicrystal, in Cartesian Å. One boundary lies at z = 15.66, and the other at about 0.", "cell": [[9.832, 0.0, 0.0], [3.277, 8.356, 0.0], [0.0, 0.0, 31.312]], "atoms": ["Ge 10.98 6.37 0.27", "Ge 8.63 5.58 0.58", "Ge 5.21 7.69 0.62", "Ge 7.60 7.70 1.09", "Ge 1.18 1.63 1.18", "Ge 8.58 1.61 1.41", "Ge 5.27 3.81 1.61", "Ge 7.72 3.82 1.96", "Ge 4.50 6.06 2.32", "Ge 11.91 6.19 2.49", "Ge 7.79 0.05 3.13", "Ge 5.32 0.04 3.17", "Ge 2.03 2.27 3.43", "Ge 4.49 2.31 3.46", "Ge 11.00 4.50 4.03", "Ge 8.54 4.50 4.18", "Ge 5.32 6.75 4.58", "Ge 7.77 6.76 4.77", "Ge 1.22 0.66 5.14", "Ge 8.60 0.68 5.31", "Ge 5.30 2.96 5.70", "Ge 7.76 2.91 5.86", "Ge 11.84 5.16 6.28", "Ge 4.47 5.19 6.29", "Ge 11.04 7.40 6.92", "Ge 8.58 7.41 6.98", "Ge 4.49 1.34 7.37", "Ge 2.03 1.31 7.38", "Ge 11.05 3.56 7.97", "Ge 8.59 3.54 8.07", "Ge 5.29 5.82 8.54", "Ge 7.76 5.77 8.63", "Ge 4.48 8.08 9.08", "Ge 11.86 8.06 9.14", "Ge 5.30 1.99 9.59", "Ge 7.75 1.93 9.74", "Ge 2.04 4.22 10.21", "Ge 4.51 4.24 10.24", "Ge 11.05 6.45 10.80", "Ge 8.60 6.40 10.84", "Ge 4.48 0.31 11.15", "Ge 2.02 0.38 11.30", "Ge 1.15 2.62 11.84", "Ge 8.55 2.58 12.00", "Ge 5.39 4.95 12.47", "Ge 7.83 4.84 12.62", "Ge 4.47 7.19 13.02", "Ge 11.83 7.13 13.03", "Ge 5.31 0.95 13.29", "Ge 7.74 0.97 13.71", "Ge 4.49 3.19 13.86", "Ge 2.05 3.39 13.96", "Ge 11.11 5.56 14.78", "Ge 8.63 5.44 14.94", "Ge 7.82 7.72 14.98", "Ge 5.43 7.96 15.16", "Ge 2.13 1.99 15.92", "Ge 4.48 2.78 16.24", "Ge 7.89 0.67 16.27", "Ge 5.51 0.66 16.75", "Ge 11.93 6.73 16.84", "Ge 4.53 6.74 17.07", "Ge 7.84 4.55 17.26", "Ge 5.39 4.53 17.61", "Ge 8.61 2.29 17.98", "Ge 1.20 2.16 18.15", "Ge 5.32 8.30 18.79", "Ge 7.79 8.32 18.83", "Ge 11.08 6.09 19.09", "Ge 8.62 6.04 19.12", "Ge 2.11 3.85 19.69", "Ge 4.57 3.86 19.83", "Ge 7.79 1.60 20.24", "Ge 5.34 1.60 20.43", "Ge 11.89 7.69 20.80", "Ge 4.51 7.67 20.97", "Ge 7.81 5.40 21.36", "Ge 5.35 5.44 21.51", "Ge 1.27 3.20 21.93", "Ge 8.63 3.17 21.95", "Ge 2.07 0.96 22.58", "Ge 4.53 0.95 22.64", "Ge 8.62 7.02 23.03", "Ge 11.08 7.04 23.04", "Ge 2.06 4.80 23.63", "Ge 4.52 4.81 23.73", "Ge 7.81 2.53 24.19", "Ge 5.35 2.58 24.28", "Ge 8.63 0.28 24.73", "Ge 1.25 0.30 24.79", "Ge 7.81 6.36 25.24", "Ge 5.36 6.42 25.40", "Ge 11.07 4.14 25.86", "Ge 8.60 4.12 25.90", "Ge 2.06 1.90 26.45", "Ge 4.51 1.95 26.50", "Ge 8.63 8.04 26.80", "Ge 11.09 7.98 26.95", "Ge 11.96 5.74 27.50", "Ge 4.56 5.77 27.66", "Ge 7.72 3.41 28.12", "Ge 5.28 3.52 28.28", "Ge 8.64 1.17 28.68", "Ge 1.28 1.23 28.68", "Ge 7.80 7.40 28.94", "Ge 5.37 7.39 29.36", "Ge 8.62 5.16 29.52", "Ge 11.06 4.96 29.62", "Ge 2.00 2.80 30.44", "Ge 4.48 2.92 30.59", "Ge 5.29 0.63 30.63", "Ge 7.68 0.40 30.82"]}, "run_times": ["search for the boundary's low forms, on Tersoff's potential for silicon (in LAMMPS) and the learned potential PET-MAD: 422 s on 16 vCPUs (Intel Xeon).", "search for the boundary's low forms, on Kumagai's potential for silicon (in LAMMPS) and the learned potential PET-MAD: 416 s on 16 vCPUs (AMD EPYC).", "r²SCAN relaxation of the bulk, in our DFT code (2 atoms): 6 s on 16 vCPUs (AMD EPYC).", "r²SCAN relaxation of one form of the boundary, with single points of it and of the perfect crystal, in our DFT code, 2 runs (112 to 216 atoms): 415 to 566 s each on 16 vCPUs (Intel Xeon).", "r²SCAN single points of the bicrystal and the perfect crystal, in our DFT code (112 atoms): 1,397 s on 16 vCPUs (Intel Xeon).", "search for the weakest cut, on the learned potential PET-MAD (112 atoms): 87 s on 16 vCPUs (AMD EPYC).", "r²SCAN relaxation and single point of the cleaved cell, in our DFT code, 3 runs (52 to 112 atoms): 352 to 1,363 s each on 16 vCPUs (Intel Xeon).", "HSE06 relaxation of the bulk, in our DFT code (2 atoms): 26 s on 16 vCPUs (AMD EPYC).", "HSE06 single points of the bicrystal and the perfect crystal, in our DFT code (112 atoms): 51 s on one H100.", "HSE06 single point of the cleaved cell, in our DFT code (112 atoms): 45 s on one H100.", "PBEsol relaxation of the bulk, in our DFT code (2 atoms): 5 s on 16 vCPUs (AMD EPYC).", "PBEsol single points of the bicrystal and the perfect crystal, in our DFT code (112 atoms): 728 s on 16 vCPUs (Intel Xeon).", "PBEsol single point of the cleaved cell, in our DFT code (112 atoms): 1,921 s on 16 vCPUs (Intel Xeon).", "r²SCAN single points of the bicrystal and the perfect crystal, in our DFT code (216 atoms): 485 s on 32 vCPUs (Intel Xeon).", "search for the perfect crystal's weakest flat cut, on the learned potential PET-MAD (52 atoms): 31 s on 8 vCPUs (AMD EPYC)."]}